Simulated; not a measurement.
{"formula": "BaCaZnSb2", "space_group": "Cmc2_1", "property": "Seebeck coefficient against doping and temperature", "of": {"carriers": "electrons"}, "method": {"name": "Boltzmann equation at a constant relaxation time, on r²SCAN's bands with spin–orbit coupling and without rVV10", "program": "The DFT code and BoltzTraP2 26.3.1", "known_error": "In our tests on 18 doped crystals with gaps under 1 eV in r²SCAN, it missed 76 measured coefficients by 24 μV/K in the median, and nine in ten by under 100. Our checks add no k-points between the lines that a note describes, so a value can occasionally be off by several times what they show, above all where many bands cross near an edge, as in a supercell."}, "notes": ["The undoped values hang on the gap, and the coefficient above all on the assumption that electrons and holes have the same relaxation time.", "Each mass is that of one parabolic band with as many electrons and the same conductivity or Seebeck coefficient. Those are of the electrons alone, and count the undoped crystal's own among them.", "The values without an axis are for grains of all orientations side by side.", "While one sign of carrier conducts, the coefficient depends on how the relaxation time changes with energy, and not on its length. The second set of values has scattering in proportion to the density of states, which in doped crystals missed measurements by more, nearly always falling short, and sometimes had the wrong sign.", "Doping only moves the Fermi level in the static crystal's bands, which is crude at 10²¹ per cm³. Phonon drag and polarons are left out, and whether the crystal can be so doped or so heated isn't calculated.", "The remaining notes are on the crystal's structure and ground state.", "With spin–orbit coupling a gap in r²SCAN+rVV10 is usually too narrow, so it needn't be nearer the real one than the gap without."], "caution": "Some of these results are doubtful; see the notes after them.", "structure": {"cell": {"a": 4.639, "b": 18.239, "c": 7.35}, "sites": [["Ba", "4a", 0, 0.2018, 0], ["Ca", "4a", 0, 0.0165, 0.2797], ["Zn", "4a", 0, 0.4121, 0.1242], ["Sb", "4a", 0, 0.1572, 0.5261], ["Sb", "4a", 0, 0.4409, 0.5009]], "relaxed_in": "r²SCAN+rVV10", "starting_structure": "a guess, made by putting other elements into another crystal's structure, and relaxing or resizing it with learned potentials"}, "values": {"net_doping_per_cm3": [1e+18, 1e+19, 1e+20, 1e+21], "seebeck_coefficient_microvolt_per_K": {"300 K": [-365, -189, -58, null], "600 K": [-96, -239, -110, null], "900 K": [-48, -138, -150, null]}, "seebeck_coefficient_with_scattering_by_density_of_states_microvolt_per_K": {"300 K": [-318, -145, -31, null], "600 K": [-105, -192, -64, null], "900 K": [-80, -128, -90, null]}, "seebeck_coefficient_by_axis_microvolt_per_K": {"a": {"300 K": [-373, -190, -59, null], "600 K": [-226, -258, -111, null], "900 K": [-165, -213, -154, null]}, "b": {"300 K": [-361, -190, -57, null], "600 K": [10, -216, -105, null], "900 K": [50, -58, -142, null]}, "c": {"300 K": [-337, -185, -58, null], "600 K": [125, -174, -107, null], "900 K": [140, 35, -139, null]}}, "conductivity_over_relaxation_time_1e18_per_ohm_m_s": {"300 K": [0.097, 0.94, 8.4, null], "600 K": [0.42, 0.97, 8.1, null], "900 K": [1.4, 1.7, 7.6, null]}, "conductivity_over_relaxation_time_by_axis_1e18_per_ohm_m_s": {"a": {"300 K": [0.21, 2.1, 19, null], "600 K": [0.73, 2.1, 18, null], "900 K": [2.5, 3.3, 17, null]}, "b": {"300 K": [0.032, 0.31, 2.8, null], "600 K": [0.17, 0.33, 2.6, null], "900 K": [0.62, 0.64, 2.5, null]}, "c": {"300 K": [0.048, 0.45, 3.8, null], "600 K": [0.35, 0.49, 3.7, null], "900 K": [1.2, 1.1, 3.5, null]}}, "undoped_seebeck_coefficient_microvolt_per_K": {"300 K": -35, "600 K": -38, "900 K": -36}, "undoped_seebeck_coefficient_with_scattering_by_density_of_states_microvolt_per_K": {"300 K": null, "600 K": -62, "900 K": -73}, "undoped_seebeck_coefficient_by_axis_microvolt_per_K": {"a": {"300 K": -283, "600 K": -188, "900 K": -156}, "b": {"300 K": null, "600 K": 73, "900 K": 62}, "c": {"300 K": 280, "600 K": 176, "900 K": 150}}, "undoped_conductivity_over_relaxation_time_1e18_per_ohm_m_s": {"300 K": 0.019, "600 K": 0.4, "900 K": 1.4}, "undoped_conductivity_over_relaxation_time_by_axis_1e18_per_ohm_m_s": {"a": {"300 K": 0.029, "600 K": 0.66, "900 K": 2.4}, "b": {"300 K": 0.0078, "600 K": 0.17, "900 K": 0.62}, "c": {"300 K": 0.02, "600 K": 0.37, "900 K": 1.3}}, "undoped_carriers_of_each_sign_per_cm3": {"300 K": 1e+17, "600 K": 2.5e+18, "900 K": 1e+19}, "fermi_level_above_the_conduction_band_bottom_eV": {"300 K": [-0.05, 0.02, 0.18, null], "600 K": [-0.09, -0.02, 0.16, null], "900 K": [-0.09, -0.06, 0.13, null]}, "conductivity_mass_in_electron_masses": {"300 K": [0.3, 0.3, 0.33, null], "600 K": [0.32, 0.32, 0.35, null], "900 K": [0.34, 0.35, 0.37, null]}, "seebeck_mass_in_electron_masses": {"300 K": [0.4, 0.41, 0.43, null], "600 K": [0.42, 0.42, 0.44, null], "900 K": [0.43, 0.44, 0.46, null]}, "highest_power_factor_over_relaxation_time_1e10_W_per_m_K2_s": {"300 K": 3.6, "600 K": 9.9, "900 K": 19}, "doping_at_that_power_factor_per_cm3": {"300 K": 2e+19, "600 K": 7e+19, "900 K": 8e+20}, "seebeck_coefficient_at_that_power_factor_microvolt_per_K": {"300 K": -133, "600 K": -132, "900 K": -70}, "with_a_coefficient_of_at_least_100_microvolt_per_K": {"highest_power_factor_over_relaxation_time_1e10_W_per_m_K2_s": {"900 K": 18}, "doping_at_that_power_factor_per_cm3": {"900 K": 2e+20}, "seebeck_coefficient_at_that_power_factor_microvolt_per_K": {"900 K": -121}}, "gap_of_these_bands_eV": 0.22}, "ground_state": {"method": "r²SCAN+rVV10", "program": "dft", "energy_above_hull_meV_per_atom": 0, "magnetic_order": "none"}, "notes_on_the_results": {"notes": ["The undoped crystal's own electrons and holes change the coefficient by 10 μV/K or more up to 10¹⁸ per cm³ at 300 K, up to 10¹⁹ at 600 K and up to 10¹⁹ at 900 K, and the second set's often at heavier doping and lower temperature too. Those values hang on the gap, and on giving electrons and holes the same relaxation time. r²SCAN usually makes a gap too narrow. HSE06 gives these bands a gap of 0.36 eV.", "The bands have a gap of 0.22 eV, against a gap of 0.37 eV without spin–orbit coupling.", "Within 0.3 eV of their bottom, the conduction bands have minima at the zone-boundary point k = (0, 1, 0) (one valley). Here k is in the reciprocal axes of the conventional cell. Valleys with a barrier of under 15 meV between them count as one. Where two bands cross, the interpolation can make the crossing look like a valley.", "The sums count the calculated bands' states within 1.2 eV of the band edges, with BoltzTraP2's limit on the Fermi function's argument (fd._FD_XMAX) set to 60. For the second set, our script finds the mean squared velocity at each energy in bins of 0.005 meV, on up to eight randomly shifted k-meshes.", "BoltzTraP2 interpolated the bands from 579 k-points that symmetry leaves distinct, and misses further points near the edges by about 1 meV. The crystal's lattice planes lie up to 9.1 Å apart, so each k-point near a band edge was put on a line of 16 across the zone, at right angles to those planes. As a check, the sums were repeated with lines of half as many, and with a Fourier series that is smoother from one line to the next, and on a coarser mesh of the interpolated bands, each time with other random shifts. That changes the given tables of Seebeck coefficients and conductivities by 5% or less, with a coefficient's size taken as at least 86 μV/K and at most 500. Any that it changes by over 5%, or doesn't give, is null, as is an axis's coefficient wherever its conductivity is. So is any mass or power factor that rests on one, or itself changes by over 10%, or whose best doping isn't settled.", "A Seebeck coefficient is also null where the Fermi level would lie over 0.5 eV beyond the gap, which wasn't calculated.", "The highest power factor is sought among the dopings of 10¹⁷ to 10²¹ per cm³ that give the coefficient the carriers' own sign, and leave the Fermi level within 0.5 eV of the gap. At 900 K it is still rising at one of those limits. At 900 K its coefficient is under 100 μV/K in size, so the carriers' own conduction of heat would leave a poor thermoelectric.", "The remaining notes are on the crystal's structure and ground state.", "In r²SCAN+rVV10, a gap as narrow as this crystal's is often half the real one, or less."]}, "run_times": {"this_property": ["r²SCAN single point, 2 runs (10 atoms): 13 s (36 k-points) and 26 s (120 k-points) on 4 vCPUs (AMD EPYC).", "r²SCAN single point with band energies (10 atoms, 120 k-points, bands at 102 k-points): 19 s on 16 vCPUs (AMD EPYC).", "r²SCAN single point with band energies (10 atoms, 120 k-points, bands at 18 k-points): 25 s on 4 vCPUs (AMD EPYC).", "r²SCAN+SOC single point with band energies, 4 runs (10 atoms, 60 k-points): from 27 s (bands at 34 k-points) to 40 s (bands at 81 k-points) on 16 vCPUs (AMD EPYC), summing to 2.3 min.", "r²SCAN+SOC single point with band energies, 2 runs (10 atoms, 60 k-points): 2.3 min (bands at 189 k-points) and 16 min (bands at 190 k-points) on 16 vCPUs (Intel Xeon).", "BoltzTraP2, band interpolation and Boltzmann transport, 4 runs (10 atoms, 14 bands): from 22 s to 39 s (both of those: 579 irreducible k-points) on 4 vCPUs (AMD EPYC), summing to 2.0 min.", "BoltzTraP2, band interpolation and search for valleys (10 atoms, 14 bands, 206 irreducible k-points): 8 s on 4 vCPUs (AMD EPYC).", "Together these used 5.7 vCPU-hours."]}}